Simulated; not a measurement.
{"formula": "ScIr6Ga5", "space_group": "Immm", "property": "plasma frequency and Fermi velocity", "method": {"name": "r²SCAN", "program": "The DFT code and BoltzTraP2 26.3.1", "known_error": "In our tests on 28 metals, its plasma frequencies missed the measured ones by 13% in the median and were mostly too high, most of all in the magnets Fe and FeSn, at 1.7 and 2.6 times the measured."}, "notes": ["BoltzTraP2 interpolated the bands from 1331 irreducible k-points. The sums over the Fermi surface are at 300 K, without spin–orbit coupling. The plasma frequency is Drude's, unscreened. All electrons are taken to have one mean free path λ, which isn't calculated. Correlations that make electrons heavier are left out."], "caution": "The crystal's structure or ground state is in some doubt; see the notes after the results.", "structure": {"cell": {"a": 4.309, "b": 6.14, "c": 12.889}, "sites": [["Sc", "2a", 0, 0, 0], ["Ir", "4h", 0, 0.2362, 0.5], ["Ir", "8l", 0, 0.2566, 0.1712], ["Ga", "2d", 0.5, 0, 0.5], ["Ga", "4i", 0, 0, 0.3312], ["Ga", "4j", 0.5, 0, 0.1599]], "relaxed_in": "r²SCAN", "starting_structure": "a guess, made by putting other elements into another crystal's structure, and relaxing or resizing it with learned potentials"}, "values": {"plasma_frequency_eV": 3.32, "rms_fermi_velocity_1e5_m_per_s": 4.73, "resistivity_times_mean_free_path_1e-16_ohm_m2": 24.5, "lowest_plasma_frequency_eV": 3.05, "highest_plasma_frequency_eV": 3.49, "resistivity_times_mean_free_path_along_best_axis_1e-16_ohm_m2": 19.2, "resistivity_times_mean_free_path_along_worst_axis_1e-16_ohm_m2": 31.4}, "ground_state": {"method": "r²SCAN", "program": "dft", "energy_above_hull_meV_per_atom": 4, "magnetic_order": "none"}, "notes_on_the_results": {"notes": ["The plasma frequency is 3.49 eV along b, 3.41 along a and 3.05 along c, with a root mean square of 3.32. On their own k-mesh, these sums have 0.27 states per eV and atom at the Fermi level.", "The resistivity times λ is 19.2 × 10⁻¹⁶ Ω m² along b, 26.1 along a and 31.4 along c, with a harmonic mean of 24.5.", "The remaining notes are on the crystal's structure and ground state.", "Learned potentials relaxed some other structures of this formula and put them higher, and DFT didn't calculate them, so one may still be lower."]}, "run_times": {"this_property": ["r²SCAN single point with band energies, 8 runs (12 atoms, 243 k-points): from 7 s (bands at 77 k-points) to 61 s (bands at 666 k-points) on 16 vCPUs, summing to 3.9 min.", "BoltzTraP2, band interpolation and Boltzmann transport, 4 runs (12 atoms, 8 bands): from 6 s (77 irreducible k-points) to 17 s (1,331 irreducible k-points) on 4 vCPUs (AMD EPYC), summing to 39 s.", "Together these used 65 vCPU-minutes."]}}